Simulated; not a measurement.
{"series": "Diffusion of Br along grain boundaries of Mo (bcc)", "what_changes": "the boundary", "about": "These values are gathered from the members' own records, and the series may have further members that aren't given here. A pair of members is compared in the methods that have both. The methods disagree on it if two put it in opposite orders, each by more than any stated margin, and it's otherwise too close to tell if one is within that margin. Signs are counted likewise. A percentage is null where the mean size is within the margin. Agreement between methods doesn't show that they're right.", "quantities": [{"quantity": "activation energy in the easiest direction, in eV", "methods_and_checks": ["r²SCAN forms and saddles in the DFT code, from a learned potential's search, with the other methods as single points on those structures, scaled to their own lattices. They're at 0 K, with one defect in a small periodic cell. Each activation energy counts from the lowest state in its own cell, so a boundary that binds the mover can have a higher one than the crystal and still carry more. H, B, C, N and O were made to travel only as interstitials. This sort missed its lab check, of activation energies in metals. Differences between guests in one metal were off by 0.41 eV, or 148% of their measured size. Differences between metals' self-diffusion were off by 0.50 eV, or 54% of their measured size. Most guests' measurements are of the triple product, which includes segregation, and were compared with the route's top over the guest in the perfect crystal. The median of three of our higher-energy boundaries stood for a polycrystal. Each was taken in its easiest direction, though a real polycrystal needs the harder ones too."], "members": [{"member": "Σ3 (112)[1-10] symmetric tilt boundary", "r²SCAN": 3.61, "PBEsol": 3.59, "RPBE": 3.27}, {"member": "Σ5 (310)[001] symmetric tilt boundary", "r²SCAN": 1.68, "PBEsol": 1.51, "RPBE": 1.55}, {"member": "Σ3 (111)[1-10] symmetric tilt boundary", "r²SCAN": 1.0, "PBEsol": 1.18, "RPBE": 1.01}, {"member": "Σ5 (210)[001] symmetric tilt boundary", "r²SCAN": 1.92, "PBEsol": 1.89, "RPBE": 1.79}], "agreement": {"margin": 0.05, "all methods": {"on_each_member's_sign": {"agree": 4, "disagree": 0}, "on_each_pair's_order": {"agree": 6, "disagree": 0}}, "PBEsol against r²SCAN": {"on_each_member's_sign": {"agree": 4, "disagree": 0}, "on_each_pair's_order": {"agree": 6, "disagree": 0}, "mean_difference": -0.01, "mean_absolute_difference_as_percent_of_the_mean_size": 4.9, "mean_absolute_difference_in_changes_between_members_as_percent_of_their_mean_size": 13.1}, "RPBE against r²SCAN": {"on_each_member's_sign": {"agree": 4, "disagree": 0}, "on_each_pair's_order": {"agree": 6, "disagree": 0}, "mean_difference": -0.147, "mean_absolute_difference_as_percent_of_the_mean_size": 7.4, "mean_absolute_difference_in_changes_between_members_as_percent_of_their_mean_size": 13.0}}}, {"quantity": "segregation energy of the lowest state, in eV (negative where it's bound)", "methods_and_checks": ["r²SCAN forms and saddles in the DFT code, from a learned potential's search, with the other methods as single points on those structures, scaled to their own lattices. They're at 0 K, with one defect in a small periodic cell. Each activation energy counts from the lowest state in its own cell, so a boundary that binds the mover can have a higher one than the crystal and still carry more. H, B, C, N and O were made to travel only as interstitials. This sort missed its lab check, of activation energies in metals. Differences between guests in one metal were off by 0.41 eV, or 148% of their measured size. Differences between metals' self-diffusion were off by 0.50 eV, or 54% of their measured size. Most guests' measurements are of the triple product, which includes segregation, and were compared with the route's top over the guest in the perfect crystal. The median of three of our higher-energy boundaries stood for a polycrystal. Each was taken in its easiest direction, though a real polycrystal needs the harder ones too."], "members": [{"member": "Σ3 (112)[1-10] symmetric tilt boundary", "r²SCAN": -0.56, "PBEsol": -0.4, "RPBE": -0.44}, {"member": "Σ5 (310)[001] symmetric tilt boundary", "r²SCAN": -1.56, "PBEsol": -1.25, "RPBE": -1.32}, {"member": "Σ3 (111)[1-10] symmetric tilt boundary", "r²SCAN": -1.44, "PBEsol": -1.16, "RPBE": -1.22}, {"member": "Σ5 (210)[001] symmetric tilt boundary", "r²SCAN": -2.12, "PBEsol": -1.69, "RPBE": -1.81}], "agreement": {"margin": 0.05, "all methods": {"on_each_member's_sign": {"agree": 4, "disagree": 0}, "on_each_pair's_order": {"agree": 6, "disagree": 0}}, "PBEsol against r²SCAN": {"on_each_member's_sign": {"agree": 4, "disagree": 0}, "on_each_pair's_order": {"agree": 6, "disagree": 0}, "mean_difference": 0.295, "mean_absolute_difference_as_percent_of_the_mean_size": 20.8, "mean_absolute_difference_in_changes_between_members_as_percent_of_their_mean_size": 17.5}, "RPBE against r²SCAN": {"on_each_member's_sign": {"agree": 4, "disagree": 0}, "on_each_pair's_order": {"agree": 6, "disagree": 0}, "mean_difference": 0.223, "mean_absolute_difference_as_percent_of_the_mean_size": 15.7, "mean_absolute_difference_in_changes_between_members_as_percent_of_their_mean_size": 12.3}}}, {"quantity": "activation energy in the easiest direction less the perfect crystal's, in eV", "methods_and_checks": ["r²SCAN forms and saddles in the DFT code, from a learned potential's search, with the other methods as single points on those structures, scaled to their own lattices. They're at 0 K, with one defect in a small periodic cell. Each activation energy counts from the lowest state in its own cell, so a boundary that binds the mover can have a higher one than the crystal and still carry more. H, B, C, N and O were made to travel only as interstitials. This sort missed its lab check, of activation energies in metals. Differences between guests in one metal were off by 0.41 eV, or 148% of their measured size. Differences between metals' self-diffusion were off by 0.50 eV, or 54% of their measured size. Most guests' measurements are of the triple product, which includes segregation, and were compared with the route's top over the guest in the perfect crystal. The median of three of our higher-energy boundaries stood for a polycrystal. Each was taken in its easiest direction, though a real polycrystal needs the harder ones too."], "members": [{"member": "Σ3 (112)[1-10] symmetric tilt boundary", "r²SCAN": -0.36, "PBEsol": -0.4, "RPBE": -0.35}, {"member": "Σ5 (310)[001] symmetric tilt boundary", "r²SCAN": -2.29, "PBEsol": -2.48, "RPBE": -2.08}, {"member": "Σ3 (111)[1-10] symmetric tilt boundary", "r²SCAN": -2.97, "PBEsol": -2.81, "RPBE": -2.61}, {"member": "Σ5 (210)[001] symmetric tilt boundary", "r²SCAN": -2.05, "PBEsol": -2.1, "RPBE": -1.83}], "agreement": {"margin": 0.05, "all methods": {"on_each_member's_sign": {"agree": 4, "disagree": 0}, "on_each_pair's_order": {"agree": 6, "disagree": 0}}, "PBEsol against r²SCAN": {"on_each_member's_sign": {"agree": 4, "disagree": 0}, "on_each_pair's_order": {"agree": 6, "disagree": 0}, "mean_difference": -0.03, "mean_absolute_difference_as_percent_of_the_mean_size": 5.7, "mean_absolute_difference_in_changes_between_members_as_percent_of_their_mean_size": 13.1}, "RPBE against r²SCAN": {"on_each_member's_sign": {"agree": 4, "disagree": 0}, "on_each_pair's_order": {"agree": 6, "disagree": 0}, "mean_difference": 0.2, "mean_absolute_difference_as_percent_of_the_mean_size": 10.4, "mean_absolute_difference_in_changes_between_members_as_percent_of_their_mean_size": 13.1}}}, {"quantity": "activation energy of that mover's dilute flux in the easiest direction less the perfect crystal's, in eV (with the segregation energy counted)", "methods_and_checks": ["r²SCAN forms and saddles in the DFT code, from a learned potential's search, with the other methods as single points on those structures, scaled to their own lattices. They're at 0 K, with one defect in a small periodic cell. Each activation energy counts from the lowest state in its own cell, so a boundary that binds the mover can have a higher one than the crystal and still carry more. H, B, C, N and O were made to travel only as interstitials. This sort missed its lab check, of activation energies in metals. Differences between guests in one metal were off by 0.41 eV, or 148% of their measured size. Differences between metals' self-diffusion were off by 0.50 eV, or 54% of their measured size. Most guests' measurements are of the triple product, which includes segregation, and were compared with the route's top over the guest in the perfect crystal. The median of three of our higher-energy boundaries stood for a polycrystal. Each was taken in its easiest direction, though a real polycrystal needs the harder ones too."], "members": [{"member": "Σ3 (112)[1-10] symmetric tilt boundary", "r²SCAN": -0.92, "PBEsol": -0.79, "RPBE": -0.8}, {"member": "Σ5 (310)[001] symmetric tilt boundary", "r²SCAN": -3.85, "PBEsol": -3.73, "RPBE": -3.41}, {"member": "Σ3 (111)[1-10] symmetric tilt boundary", "r²SCAN": -4.42, "PBEsol": -3.97, "RPBE": -3.84}, {"member": "Σ5 (210)[001] symmetric tilt boundary", "r²SCAN": -4.17, "PBEsol": -3.79, "RPBE": -3.64}], "agreement": {"margin": 0.05, "all methods": {"on_each_member's_sign": {"agree": 4, "disagree": 0}, "on_each_pair's_order": {"agree": 6, "disagree": 0}}, "PBEsol against r²SCAN": {"on_each_member's_sign": {"agree": 4, "disagree": 0}, "on_each_pair's_order": {"agree": 6, "disagree": 0}, "mean_difference": 0.27, "mean_absolute_difference_as_percent_of_the_mean_size": 8.1, "mean_absolute_difference_in_changes_between_members_as_percent_of_their_mean_size": 11.5}, "RPBE against r²SCAN": {"on_each_member's_sign": {"agree": 4, "disagree": 0}, "on_each_pair's_order": {"agree": 6, "disagree": 0}, "mean_difference": 0.417, "mean_absolute_difference_as_percent_of_the_mean_size": 12.5, "mean_absolute_difference_in_changes_between_members_as_percent_of_their_mean_size": 13.6}}}]}